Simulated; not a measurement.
{"material": "P-31m InSiTe₃(0001) on I4/mmm Ba₂PbO₄(112)", "family": "junctions of semiconductors and insulators", "design": {"substrate": "Ba2PbO4", "film": "InSiTe3", "fit": 1}, "method": "One abrupt interface between two stoichiometric slabs in vacuum, at 0 K, with the film strained to the substrate. Indices are on the axes of each space group's standard setting. Each crystal was relaxed beforehand in r²SCAN+rVV10 in VASP. The learned potential PET-MAD ranked its faces and endings, and with D3 chose the arrangement, and but for magnetic metals and some other magnets set the film's thinning and inner displacements and each slab's far face, which DFT holds as they are. r²SCAN+rVV10 in our DFT code (PAW, 480 eV, dipole correction) relaxed up to 6 Å on each side of the interface, and the same atoms of each slab alone, for up to three pairs of endings. The values are those of the pair with the highest work of separation less the cost of its two cuts, which is the potential's less what the bare slabs gain in DFT. Band edges are those of the unstrained bulk crystals in HSE06, plus any spin–orbit shift from r²SCAN in VASP, lined up by the atoms' potentials in each slab's middle, and followed to the interface along any field there.", "check_against_measurements": {"summary": "The valence offsets were compared with published measurements on 103 pairs, whatever face was measured, and the conduction offsets on 40, many of them derived from measured gaps. They were 0.91 and 0.93 eV off (root mean square). Half of the valence offsets were within 0.38 eV, but 19 missed by over 1 eV, and the worst by 3.9 eV. Sorted afterwards, those with a face that is said to be made neutral by a partly filled plane, or with a warning of a field, did no better than predicting no change, and those with a gap of over 6 eV were about 1.2 eV off. The work and the dipole are unchecked. About a fifth of the library was added after this comparison: most of its magnets, ordered alloys and semimetals, every crystal of over 24 atoms, and those with Pr, Nd or a noble gas.", "properties": {"valence offset": {"bar": "missed, with a mean error in a change of 0.92 eV, against a bar of 0.35 and 1.76 for predicting no change", "least_change_taken_as_resolved": "0.95 eV"}, "conduction offset": {"bar": "missed, with a mean error in a change of 0.70 eV, against a bar of 0.35 and 1.42 for predicting no change", "least_change_taken_as_resolved": "0.95 eV"}}}, "known_limit": "Our DFT code often warns that a k-mesh, which is shifted off Γ, lacks the crystal's symmetry. For 107 bulk crystals with that warning, the HSE06 gaps were within 0.1 eV of VASP's. Its effect on the slabs is untested.", "warnings": ["Nothing tests how far the two crystals would react in time, or whether this interface could be grown. Other faces, endings or oxygen contents can give very different values."], "caution": "Some of these results are doubtful; see the notes after them.", "substrate": {"formula": "Ba2PbO4", "space_group": "I4/mmm", "lattice_lengths_A": [4.31, 4.31, 13.245], "face": "(112)", "cells_in_the_ending": 1, "outer_planes_before_relaxing": "O, BaO at 0.5 Å, Pb at 1.4 Å, BaO at 2.2 Å (the cut goes through a plane of O₂, and leaves it partly filled, with O)", "on_the_relaxed_bare_face": "each element's outermost atom lies at a depth of 0.0 Å for O, 0.3 Å for Ba and 0.9 Å for Pb", "hse06_gap_eV": 2.41, "r2scan_rvv10_gap_without_spin_orbit_coupling_eV": 1.74, "spin_orbit_coupling_included": true, "bare_ionisation_energy_eV": 6.01, "bare_electron_affinity_eV": 3.6}, "film": {"formula": "InSiTe3", "space_group": "P-31m", "lattice_lengths_A": [7.08, 7.08, 7.206], "face": "(0001)", "cells_in_the_ending": 1, "outer_planes_before_relaxing": "Te₃, Si at 0.7 Å, In₂ at 1.9 Å", "on_the_relaxed_bare_face": "each element's outermost atom lies at a depth of 0.0 Å for Te, 0.7 Å for Si and 1.9 Å for In", "note": "The lattice lengths are the unstrained crystal's, and the bare levels the strained film's.", "hse06_gap_eV": 0.87, "r2scan_rvv10_gap_without_spin_orbit_coupling_eV": 0.67, "spin_orbit_coupling_included": true, "bare_ionisation_energy_eV": 5.49, "bare_electron_affinity_eV": 4.62}, "fit": "2 cells of InSiTe₃(0001) on 2 of Ba₂PbO₄(112), with [11-20] along [11-1], in 88.9 Å² and 178 atoms; the film is strained by +3.0% and −0.6% in the plane and −0.8% along its normal", "values": {"valence_offset_eV": 1.36, "conduction_offset_eV": -0.17, "work_of_separation_J_per_m2": 0.73, "shortest_distance_across_A": 1.6, "interface_dipole_eV": 0.84, "alignment": "straddling (type I), with the lower conduction edge in InSiTe₃ and the higher valence edge in InSiTe₃"}, "standard_errors": {}, "definitions": {"valence_offset_eV": "The film's valence edge less the substrate's.", "conduction_offset_eV": "The film's conduction edge less the substrate's.", "work_of_separation_J_per_m2": "The energy to part the interface into two relaxed slabs, with the film still strained.", "shortest_distance_across_A": "The shortest distance between an atom of the substrate and one of the film.", "interface_dipole_eV": "How far joining raises the film's levels against the substrate's, from where a common vacuum level puts them."}, "search": ["the learned potential PET-MAD, with D3's dispersion, relaxed 32 placings, and has a work of separation of 0.78 J/m² for this one", "Ba₂PbO₄ ends, before relaxing and in one cell of its face, in O, BaO at 0.5 Å, Pb at 1.4 Å, BaO at 2.2 Å (the cut goes through a plane of O₂, and leaves it partly filled, with O)", "InSiTe₃ ends, before relaxing and in one cell of its face, in Te₃, Si at 0.7 Å, In₂ at 1.9 Å"], "other_endings": [], "bonding": "shortest distance across 1.60 Å (Si–O, the film's atom first); contacts within 1.17 times their covalent radii and 0.7 Å of both atoms' shortest: Si–O 1.1 per nm² at 1.60 Å, Te–O 1.1 per nm² at 1.95 Å, Te–Ba 4.5 per nm² at 3.56–3.82 Å", "structure": {"cell_A": [[0.0, 7.29, 0.0], [-12.191, 0.0, 0.0], [0.0, 0.0, 60.48]], "symbols": "O O Ba Pb Ba O O O O Ba Pb Ba O O O O Ba Pb Ba O O O O Ba Pb Ba O O O O Ba Pb Ba O O O O Ba Pb Ba O O O O Ba Pb Ba O O O O Ba Pb Ba O O O O Ba Pb Ba O O O O Ba Pb Ba O O O O Ba Pb Ba O O O O Ba Pb Ba O O O O Ba Pb Ba O O O O Ba Pb Ba O O Te Te Te Si In In Si Te Te Te Te Te Te Si In In Si Te Te Te Te Te Te Si In In Si Te Te Te Te Te Te Si In In Si Te Te Te Te Te Te Si In In Si Te Te Te Te Te Te Si In In Si Te Te Te Te Te Te Si In In Si Te Te Te Te Te Te Si In In Si Te Te Te", "substrate_atoms": 98, "positions_from_the_learned_potential_A": [[-2.19, 0.86, 7.22], [-5.79, 6.03, 7.22], [-3.2, 5.89, 7.48], [-0.27, 0.52, 8.06], [-3.16, 2.06, 9.23], [-12.05, 2.34, 9.01], [-4.5, 7.07, 9.51], [-1.35, 6.99, 9.74], [-3.05, 4.48, 9.97], [-12.16, 4.71, 10.07], [-3.04, 6.4, 10.97], [-6.08, 0.81, 11.8], [-3.05, 1.07, 11.89], [-1.52, 5.73, 12.36], [-4.57, 5.73, 12.36], [-6.1, 3.13, 12.84], [-3.05, 3.36, 12.94], [-0.0, 5.1, 13.75], [-3.05, 6.84, 14.55], [-0.0, 7.06, 14.65], [-4.57, 4.46, 15.13], [-1.52, 4.46, 15.13], [-3.05, 1.86, 15.61], [-0.0, 2.08, 15.71], [-3.05, 3.82, 16.51], [-6.1, 5.56, 17.32], [-3.05, 5.79, 17.42], [-1.52, 3.19, 17.9], [-4.57, 3.19, 17.9], [-6.1, 0.59, 18.38], [-3.05, 0.81, 18.48], [-0.0, 2.55, 19.28], [-3.05, 4.29, 20.08], [-0.0, 4.51, 20.19], [-4.58, 1.99, 20.77], [-1.57, 1.88, 20.63], [-3.26, 6.58, 21.23], [-12.12, 6.84, 21.23], [-3.05, 1.26, 22.11], [-6.13, 3.03, 22.84], [-2.82, 3.21, 23.05], [-1.42, 0.44, 23.25], [-4.49, 0.85, 23.8], [-5.99, 5.39, 23.56], [-3.13, 5.59, 23.86], [-6.11, 7.11, 24.96], [-2.67, 1.82, 25.54], [-0.08, 1.86, 25.45], [-1.89, 6.63, 25.87], [-8.28, 0.86, 7.22], [-11.88, 6.03, 7.22], [-9.3, 5.89, 7.48], [-6.36, 0.52, 8.06], [-9.26, 2.06, 9.23], [-5.95, 2.34, 9.01], [-10.59, 7.07, 9.51], [-7.45, 6.99, 9.74], [-9.15, 4.48, 9.97], [-6.06, 4.71, 10.07], [-9.14, 6.4, 10.97], [-12.17, 0.81, 11.8], [-9.15, 1.07, 11.89], [-7.62, 5.73, 12.36], [-10.67, 5.73, 12.36], [-12.19, 3.13, 12.84], [-9.14, 3.36, 12.94], [-6.1, 5.1, 13.75], [-9.14, 6.84, 14.55], [-6.1, 7.06, 14.65], [-10.67, 4.46, 15.13], [-7.62, 4.46, 15.13], [-9.14, 1.86, 15.61], [-6.1, 2.08, 15.71], [-9.14, 3.82, 16.51], [-12.19, 5.56, 17.32], [-9.14, 5.79, 17.42], [-7.62, 3.19, 17.9], [-10.67, 3.19, 17.9], [-12.19, 0.59, 18.38], [-9.14, 0.81, 18.48], [-6.1, 2.55, 19.28], [-9.14, 4.29, 20.08], [-6.1, 4.51, 20.19], [-10.65, 1.89, 20.68], [-7.63, 1.92, 20.68], [-9.11, 6.58, 21.26], [-6.1, 6.8, 21.27], [-9.11, 1.3, 22.1], [-0.01, 3.01, 22.84], [-9.14, 3.32, 22.94], [-7.6, 0.76, 23.61], [-10.63, 0.67, 23.49], [-11.8, 5.32, 23.92], [-9.13, 5.72, 23.9], [-0.07, 7.12, 24.9], [-9.63, 2.23, 25.42], [-7.34, 1.79, 26.52], [-9.86, 7.06, 26.43], [-3.34, 6.58, 53.26], [-5.29, 2.93, 53.26], [-1.26, 2.91, 53.23], [-7.36, 1.7, 52.53], [-3.3, 1.71, 51.38], [-5.31, 5.35, 51.38], [-7.36, 1.72, 50.23], [-5.29, 0.48, 49.5], [-3.33, 4.13, 49.51], [-1.26, 0.5, 49.52], [-3.33, 6.58, 46.12], [-5.29, 2.93, 46.13], [-1.26, 2.92, 46.11], [-7.36, 1.7, 45.4], [-3.3, 1.71, 44.24], [-5.31, 5.35, 44.24], [-7.36, 1.71, 43.09], [-5.29, 0.48, 42.35], [-3.33, 4.13, 42.36], [-1.26, 0.5, 42.37], [-3.33, 6.58, 38.98], [-5.29, 2.93, 38.98], [-1.26, 2.92, 38.96], [-7.36, 1.7, 38.25], [-3.3, 1.71, 37.09], [-5.31, 5.35, 37.09], [-7.36, 1.71, 35.94], [-5.29, 0.48, 35.21], [-3.33, 4.13, 35.21], [-1.26, 0.5, 35.22], [-3.26, 6.55, 32.0], [-5.41, 2.95, 31.81], [-1.25, 2.96, 32.1], [-7.25, 1.72, 30.56], [-3.21, 1.77, 30.26], [-5.26, 5.39, 30.1], [-7.08, 1.82, 28.1], [-4.87, 0.53, 28.24], [-3.23, 4.18, 28.24], [-1.05, 0.51, 28.4], [-9.43, 2.93, 53.26], [-11.39, 6.57, 53.26], [-7.36, 6.56, 53.23], [-1.27, 5.35, 52.53], [-9.4, 5.35, 51.38], [-11.4, 1.7, 51.38], [-1.26, 5.36, 50.23], [-11.39, 4.13, 49.5], [-9.42, 0.48, 49.51], [-7.36, 4.14, 49.52], [-9.43, 2.93, 46.12], [-11.39, 6.58, 46.13], [-7.35, 6.56, 46.11], [-1.26, 5.35, 45.4], [-9.4, 5.35, 44.24], [-11.41, 1.7, 44.24], [-1.26, 5.36, 43.09], [-11.39, 4.13, 42.35], [-9.42, 0.48, 42.36], [-7.36, 4.14, 42.37], [-9.43, 2.93, 38.98], [-11.39, 6.58, 38.98], [-7.35, 6.56, 38.96], [-1.26, 5.35, 38.25], [-9.4, 5.35, 37.09], [-11.41, 1.7, 37.09], [-1.26, 5.36, 35.94], [-11.39, 4.13, 35.21], [-9.42, 0.48, 35.21], [-7.36, 4.14, 35.22], [-9.24, 2.82, 31.72], [-11.27, 6.46, 32.03], [-7.32, 6.73, 31.69], [-1.18, 5.34, 31.26], [-9.34, 5.19, 30.02], [-11.48, 1.64, 30.33], [-1.16, 5.36, 28.95], [-11.38, 4.02, 28.24], [-9.42, 0.25, 28.27], [-7.18, 4.42, 28.11]], "relaxed_positions_A": [[-2.19, 0.86, 7.22], [-5.79, 6.03, 7.22], [-3.2, 5.89, 7.48], [-0.27, 0.52, 8.06], [-3.16, 2.06, 9.23], [-12.05, 2.34, 9.01], [-4.5, 7.07, 9.51], [-1.35, 6.99, 9.74], [-3.05, 4.48, 9.97], [-12.16, 4.71, 10.07], [-3.04, 6.4, 10.97], [-6.08, 0.81, 11.8], [-3.05, 1.07, 11.89], [-1.52, 5.73, 12.36], [-4.57, 5.73, 12.36], [-6.1, 3.13, 12.84], [-3.05, 3.36, 12.94], [0.0, 5.1, 13.75], [-3.05, 6.84, 14.55], [0.0, 7.06, 14.65], [-4.57, 4.46, 15.13], [-1.52, 4.46, 15.13], [-3.05, 1.86, 15.61], [0.0, 2.08, 15.71], [-3.05, 3.82, 16.51], [-6.1, 5.56, 17.32], [-3.05, 5.79, 17.42], [-1.52, 3.19, 17.9], [-4.57, 3.19, 17.9], [-6.1, 0.59, 18.38], [-3.05, 0.81, 18.48], [0.0, 2.55, 19.28], [-3.05, 4.29, 20.08], [0.0, 4.51, 20.19], [-4.58, 1.98, 20.75], [-1.57, 1.88, 20.61], [-3.25, 6.6, 21.2], [-12.1, 6.85, 21.23], [-3.05, 1.28, 22.09], [-6.13, 3.03, 22.83], [-2.81, 3.23, 23.0], [-1.43, 0.49, 23.24], [-4.48, 0.87, 23.76], [-5.94, 5.4, 23.54], [-3.13, 5.62, 23.84], [-6.11, 7.13, 24.94], [-2.66, 1.84, 25.51], [-0.06, 1.89, 25.41], [-1.86, 6.64, 25.84], [-8.28, 0.86, 7.22], [-11.88, 6.03, 7.22], [-9.3, 5.89, 7.48], [-6.36, 0.52, 8.06], [-9.26, 2.06, 9.23], [-5.95, 2.34, 9.01], [-10.59, 7.07, 9.51], [-7.45, 6.99, 9.74], [-9.15, 4.48, 9.97], [-6.06, 4.71, 10.07], [-9.14, 6.4, 10.97], [-12.17, 0.81, 11.8], [-9.15, 1.07, 11.89], [-7.62, 5.73, 12.36], [-10.67, 5.73, 12.36], [-12.19, 3.13, 12.84], [-9.14, 3.36, 12.94], [-6.1, 5.1, 13.75], [-9.14, 6.84, 14.55], [-6.1, 7.06, 14.65], [-10.67, 4.46, 15.13], [-7.62, 4.46, 15.13], [-9.14, 1.86, 15.61], [-6.1, 2.08, 15.71], [-9.14, 3.82, 16.51], [-12.19, 5.56, 17.32], [-9.14, 5.79, 17.42], [-7.62, 3.19, 17.9], [-10.67, 3.19, 17.9], [-12.19, 0.59, 18.38], [-9.14, 0.81, 18.48], [-6.1, 2.55, 19.28], [-9.14, 4.29, 20.08], [-6.1, 4.51, 20.19], [-10.65, 1.91, 20.66], [-7.63, 1.92, 20.66], [-9.12, 6.6, 21.21], [-6.09, 6.81, 21.27], [-9.11, 1.31, 22.07], [-0.02, 3.02, 22.82], [-9.11, 3.34, 22.9], [-7.6, 0.73, 23.55], [-10.64, 0.7, 23.44], [-11.78, 5.37, 23.87], [-9.14, 5.74, 23.89], [-0.05, 7.15, 24.87], [-9.62, 2.26, 25.36], [-7.3, 1.8, 26.44], [-9.86, 7.07, 26.35], [-3.35, 6.63, 53.38], [-5.31, 2.98, 53.38], [-1.27, 2.97, 53.35], [-7.38, 1.75, 52.65], [-3.32, 1.76, 51.5], [-5.32, 5.4, 51.5], [-7.37, 1.77, 50.35], [-5.31, 0.53, 49.62], [-3.34, 4.18, 49.62], [-1.27, 0.55, 49.64], [-3.34, 6.63, 46.24], [-5.31, 2.99, 46.24], [-1.27, 2.97, 46.23], [-7.37, 1.75, 45.51], [-3.32, 1.76, 44.36], [-5.33, 5.4, 44.36], [-7.37, 1.76, 43.2], [-5.31, 0.53, 42.47], [-3.34, 4.18, 42.47], [-1.27, 0.55, 42.49], [-3.34, 6.63, 39.09], [-5.31, 2.99, 39.09], [-1.27, 2.97, 39.08], [-7.37, 1.75, 38.36], [-3.32, 1.76, 37.21], [-5.33, 5.4, 37.21], [-7.37, 1.76, 36.05], [-5.31, 0.53, 35.32], [-3.34, 4.18, 35.32], [-1.27, 0.55, 35.34], [-3.29, 6.57, 32.02], [-5.46, 2.94, 31.78], [-1.31, 3.0, 32.15], [-7.31, 1.69, 30.52], [-3.25, 1.77, 30.25], [-5.29, 5.4, 30.07], [-7.17, 1.75, 28.03], [-4.91, 0.51, 28.24], [-3.23, 4.19, 28.26], [-1.06, 0.59, 28.43], [-9.44, 2.98, 53.38], [-11.4, 6.62, 53.38], [-7.37, 6.61, 53.35], [-1.28, 5.4, 52.65], [-9.41, 5.4, 51.5], [-11.42, 1.75, 51.5], [-1.28, 5.41, 50.35], [-11.4, 4.18, 49.62], [-9.44, 0.53, 49.62], [-7.37, 4.19, 49.64], [-9.44, 2.98, 46.24], [-11.4, 6.63, 46.24], [-7.37, 6.61, 46.23], [-1.28, 5.4, 45.51], [-9.41, 5.4, 44.36], [-11.42, 1.75, 44.36], [-1.28, 5.41, 43.2], [-11.4, 4.18, 42.47], [-9.44, 0.53, 42.47], [-7.37, 4.19, 42.49], [-9.44, 2.98, 39.09], [-11.4, 6.63, 39.09], [-7.37, 6.61, 39.08], [-1.28, 5.4, 38.36], [-9.41, 5.4, 37.21], [-11.42, 1.75, 37.21], [-1.28, 5.41, 36.05], [-11.4, 4.18, 35.32], [-9.44, 0.53, 35.32], [-7.37, 4.19, 35.34], [-9.26, 2.83, 31.74], [-11.26, 6.48, 32.02], [-7.34, 6.69, 31.71], [-1.2, 5.38, 31.28], [-9.32, 5.19, 29.99], [-11.55, 1.7, 30.41], [-1.17, 5.4, 28.96], [-11.4, 4.03, 28.24], [-9.44, 0.29, 28.19], [-7.22, 4.39, 28.09]], "largest_force_eV_per_A": 0.059}, "notes_on_the_results": {"warnings": ["Ba₂PbO₄'s bare levels, and so the dipole, are those of its partly filled plane, and may be far from a real surface's. So may the line-up, where the crystals hardly bond.", "The joined cell has rearranged, moving an atom of O in Ba₂PbO₄ by 2.3 Å, and another search could end elsewhere.", "The crystals have begun to react or mix, and the values include that. These atoms have lost at least half of their shortest bonds to their own crystal, and are bonded to the other: 1 O of Ba₂PbO₄ (from Pb to Te)."]}, "run_times": ["structure search with the learned potential PET-MAD and D3 (178 atoms): 567 s on 16 vCPUs (AMD EPYC).", "r²SCAN+rVV10 potentials and edges of a bulk crystal in our DFT code, 2 runs (7 to 10 atoms): 5 to 9 s each on 16 vCPUs (AMD EPYC, Intel Xeon).", "HSE06 band edges of a bulk crystal in our DFT code, 2 runs (7 to 10 atoms): 12 to 15 s each on 16 vCPUs (AMD EPYC, Intel Xeon).", "r²SCAN+rVV10 relaxation of a slab in our DFT code, 3 runs (80 to 178 atoms): 82 to 1,029 s each on 16 vCPUs (Intel Xeon).", "r²SCAN+rVV10 single point of a slab in our DFT code, 3 runs (80 to 178 atoms): 68 to 629 s each on 16 vCPUs (AMD EPYC, Intel Xeon)."]}